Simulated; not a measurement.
{"title": "Diffusion of Sb through Ti₅Si₃, as an interstitial", "series": ["Guests in Ti₅Si₃, between the sites", "Sb in silicides, between the sites"], "method": "Plane-wave PAW DFT in our DFT code, in a neutral periodic cell of the ideal crystal, of fixed size, at 0 K, with no zero-point energy or spin–orbit coupling. The learned potential PET-OMat-S 1.0 proposed starting structures, and gives none of the values. r²SCAN relaxed them with quicker settings: a 2×2×2 k-mesh, a smearing of 0.2 eV, coarser grids, larger cores for a host's late metals, and plane waves that fade out around 390 eV. r²SCAN's energies are single points at those structures, on a 5×5×5 mesh (interpolated from a coarser one) with that cutoff at 390 eV and a search for lower electronic and magnetic states, and are extrapolated from a smearing of 0.1 eV to none. PBEsol, RPBE and optB86b-vdW gave single points on the coarse mesh, with spin only where r²SCAN has moments and with those structures stretched to each one's own lattice, and take r²SCAN's correction for the mesh.", "search": "The potential found 20 forms and tried 69 paths between them. r²SCAN then made 22 relaxations, screened the saddles that could matter by single points, and made 7 climbing-image elastic bands, from bent starts. No saddle's vibrations were calculated. The search lets the guest push out a host atom that stays near, but adds no other defect to the ideal crystal. This is diffusion through the perfect lattice, while in a real film grain boundaries are often much faster.", "definitions": "The migration barrier is the highest saddle of the lowest path found on which the guest can travel without end, over the defect's lowest form. The highest saddle over the guest's own element is the solution energy plus the barrier. The guest comes from rhombohedral Sb. A relaxation volume is by how much the defect would swell the crystal at a fixed shape (which the bulk modulus also assumes), and directions are on the conventional cell's three axes.", "known_errors": "Interstitials' barriers in compounds haven't been checked against measurements. In tests, a final mesh 1.6 times as dense moved 9 barriers by 0.01 eV on average (0.4% of their size, and 0.03 eV at most), and 21 vacancies' formation energies by 0.03 eV on average (1.4% of their size, and 0.13 eV at most). Cells of twice the size moved 14 barriers by 0.09 eV on average (3.0% of their size, and 0.39 eV at most), and 12 vacancies' formation energies by 0.07 eV on average (2.3% of their size, and 0.29 eV at most). VASP in our DFT code's place moved 7 barriers by 0.01 eV on average (0.3% of their size, and 0.02 eV at most), and 4 vacancies' formation energies by 0.01 eV on average (0.3% of their size, and 0.02 eV at most). The search can miss a lower path or form. Of 53 routes that a test searched again, twice as hard and with other potentials, 4 ended with a saddle or a resting form over 0.1 eV lower, and 2 with one that much higher, by up to 23% of the barrier. ", "host": {"name": "Ti₅Si₃", "structure": "Mn₅Si₃ type", "space_group": "P6_3/mcm (193)", "r²SCAN lattice constants, Å": [7.444, 7.444, 5.113], "r²SCAN bulk modulus, GPa": 148, "supercell": "144 sites, at least 12.89 Å from their images", "formation energy, eV per atom": {"r²SCAN": -0.81, "PBEsol": -0.84, "RPBE": -0.75, "optB86b-vdW": -0.78}, "r²SCAN chemical potentials, in eV from the pure elements'": {"Ti-rich": {"Ti": 0.0, "Si": -2.17}, "Si-rich": {"Ti": -1.3, "Si": 0.0}}}, "values": {"migration barrier, eV": {"r²SCAN": 3.06, "PBEsol": 3.03, "RPBE": 2.91, "optB86b-vdW": 2.95}, "solution energy, eV": {"r²SCAN": 0.6, "PBEsol": 0.34, "RPBE": 0.65, "optB86b-vdW": 0.42}, "highest saddle over the guest's own element, eV": {"r²SCAN": 3.66, "PBEsol": 3.37, "RPBE": 3.57, "optB86b-vdW": 3.37}, "directions": "That barrier is for travel along [0 0 1] or any equivalent.", "migration barrier in all three dimensions (an upper bound), eV": {"r²SCAN": 6.59, "PBEsol": 6.48, "RPBE": 6.12, "optB86b-vdW": 6.41}, "with the guest never resting on a host atom's site": {"lowest such form over the lowest of all, eV": {"r²SCAN": 0.99, "PBEsol": 0.96, "RPBE": 0.9, "optB86b-vdW": 0.93}, "migration barrier from that form, eV": {"r²SCAN": 2.07, "PBEsol": 2.07, "RPBE": 2.01, "optB86b-vdW": 2.03}}, "agreement": "r²SCAN, PBEsol, RPBE and optB86b-vdW put the migration barrier from 2.91 to 3.06 eV, a spread of 5% of r²SCAN's value."}, "rates": {"about": "Each is log₁₀ of a rate in s⁻¹, as ν exp(−E/kT) with that functional's energy. ν is 3.5 THz, the frequency in a sine-shaped well of the limiting hop's r²SCAN height, length and mass. That leaves out the entropy and the number of equivalent hops, which can add two or more decades, and an error of 0.1 eV is 0.75 decades at 400 °C.", "one interstitial's passages over the highest saddle": {"100 °C": {"r²SCAN": -28.8, "PBEsol": -28.4, "RPBE": -26.8, "optB86b-vdW": -27.4}, "400 °C": {"r²SCAN": -10.4, "PBEsol": -10.1, "RPBE": -9.3, "optB86b-vdW": -9.6}, "800 °C": {"r²SCAN": -1.8, "PBEsol": -1.7, "RPBE": -1.1, "optB86b-vdW": -1.3}}}, "the lowest form, in r²SCAN": {"form": "The guest is on a site of Si, 0.01 Å from its centre. An atom of Si (3.2 Å from the guest) lies off the sites, 2.41 Å from an atom of Ti.", "guest's nearest atoms' distances, Å": {"Ti": [2.69, 2.69, 2.7, 2.7, 2.71, 2.71, 2.78, 2.88, 2.91], "Si": [3.04, 3.05, 3.19]}, "guest's moment, μB": 0.0, "relaxation volume, Å³": 21.5, "atoms around the guest (x y z from it, Å)": "Ti -2.55 -0.86 -0.10; Ti 0.53 -2.63 -0.10; Ti 2.33 -0.40 1.31; Ti -1.51 1.82 1.31; Ti -1.52 1.83 -1.31; Ti 2.34 -0.40 -1.31; Ti 1.39 2.41 -0.01; Ti -0.54 -0.94 -2.67; Ti -0.49 -0.85 2.73; Si 0.81 1.39 -2.57; Si 0.82 1.42 2.57; Si -1.46 -2.53 1.28"}, "the highest saddle, in r²SCAN": {"on a hop in which": "the guest moves 2.56 Å", "guest's nearest atoms' distances, Å": {"Ti": [2.44, 2.44, 2.44, 3.14, 3.14, 3.14, 3.14, 3.15, 3.15], "Si": [2.97, 2.98, 2.99]}, "guest's moment, μB": 0.0, "relaxation volume, Å³": 27.6, "atoms around the guest (x y z from it, Å)": "Ti 1.23 -2.11 0.00; Ti -2.44 0.01 0.00; Ti 1.22 2.11 0.00; Si -1.49 -2.57 0.00; Si 2.98 0.01 0.00; Si -1.49 2.59 0.00; Ti -0.93 -1.61 -2.53; Ti -0.93 -1.61 2.53; Ti 1.87 0.01 2.53; Ti 1.87 0.01 -2.53; Ti -0.94 1.63 2.52; Ti -0.94 1.63 -2.53"}, "path": {"about": "Energies here are r²SCAN's with the quicker settings, over form A, which is the lowest with the final ones. These hops can be repeated without end, and each round advances the guest by 2.56 Å along [0 0 1] on average.", "forms": {"A": {"energy, eV": 0.0, "form": "The guest is on a site of Si, 0.01 Å from its centre. An atom of Si (3.2 Å from the guest) lies off the sites, 2.41 Å from an atom of Ti."}, "B": {"energy, eV": 1.02, "form": "The guest lies off the sites, 2.26 Å from the nearest."}}, "hops": [{"from": "B", "to": "B", "in which": "the guest moves 2.56 Å", "top, eV": 2.99}]}, "run_times": ["r²SCAN relaxation of the perfect supercell, in our DFT code (144 atoms): 132 s on 16 vCPUs (AMD EPYC).", "r²SCAN single points at the full cutoff, on the fine mesh with a search for lower electronic states, and on the coarse mesh, in our DFT code (144 atoms): 1,320 s on 32 vCPUs (AMD EPYC).", "single points in PBEsol, RPBE, optB86b-vdW, in our DFT code (144 atoms): 230 s on 8 vCPUs (AMD EPYC).", "relaxations of a reference crystal or molecule in each functional, in our DFT code, 8 runs (2 to 16 atoms): 5 to 56 s each on 8 vCPUs (AMD EPYC).", "a search for forms and paths with the learned potential PET-OMat-S 1.0, which only proposes structures, 2 runs (145 atoms): 1,278 to 1,332 s each on 8 vCPUs (AMD EPYC, Intel Xeon).", "a stretch of the search for the lowest path, which is many r²SCAN relaxations and elastic bands, in our DFT code (145 atoms): 482 s on one H100.", "r²SCAN single points at the full cutoff, on the fine mesh with a search for lower electronic states, and on the coarse mesh, in our DFT code, 4 runs (145 atoms): 86 to 130 s each on one H100.", "single points in PBEsol, RPBE, optB86b-vdW, in our DFT code (145 atoms): 59 s on one H100."]}